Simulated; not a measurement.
{"material": "Pnma La₂TiO₅(100) on P4/nmm SnO(001)", "family": "junctions of semiconductors and insulators", "design": {"substrate": "SnO", "film": "La2TiO5", "fit": 1}, "method": "One abrupt interface between two stoichiometric slabs in vacuum, at 0 K, with the film strained to the substrate. Indices are on the axes of each space group's standard setting. Each crystal was relaxed beforehand in r²SCAN+rVV10 in VASP. The learned potential PET-MAD ranked its faces and endings, and with D3 chose the arrangement, and but for magnetic metals and some other magnets set the film's thinning and inner displacements and each slab's far face, which DFT holds as they are. r²SCAN+rVV10 in our DFT code (PAW, 480 eV, dipole correction) relaxed up to 6 Å on each side of the interface, and the same atoms of each slab alone, for up to three pairs of endings. The values are those of the pair with the highest work of separation less the cost of its two cuts, which is the potential's less what the bare slabs gain in DFT. Band edges are those of the unstrained bulk crystals in HSE06, plus any spin–orbit shift from r²SCAN in VASP, lined up by the atoms' potentials in each slab's middle, and followed to the interface along any field there.", "check_against_measurements": {"summary": "The valence offsets were compared with published measurements on 103 pairs, whatever face was measured, and the conduction offsets on 40, many of them derived from measured gaps. They were 0.91 and 0.93 eV off (root mean square). Half of the valence offsets were within 0.38 eV, but 19 missed by over 1 eV, and the worst by 3.9 eV. Sorted afterwards, those with a face that is said to be made neutral by a partly filled plane, or with a warning of a field, did no better than predicting no change, and those with a gap of over 6 eV were about 1.2 eV off. The work and the dipole are unchecked. About a fifth of the library was added after this comparison: most of its magnets, ordered alloys and semimetals, every crystal of over 24 atoms, and those with Pr, Nd or a noble gas.", "properties": {"valence offset": {"bar": "missed, with a mean error in a change of 0.92 eV, against a bar of 0.35 and 1.76 for predicting no change", "least_change_taken_as_resolved": "0.95 eV"}, "conduction offset": {"bar": "missed, with a mean error in a change of 0.70 eV, against a bar of 0.35 and 1.42 for predicting no change", "least_change_taken_as_resolved": "0.95 eV"}}}, "warnings": ["Only those faces of La₂TiO₅ that have small cells were tried, so it may have one of lower energy.", "Nothing tests how far the two crystals would react in time, or whether this interface could be grown. Other faces, endings or oxygen contents can give very different values."], "caution": "Some of these results are doubtful; see the notes after them.", "substrate": {"formula": "SnO", "space_group": "P4/nmm", "lattice_lengths_A": [3.797, 3.797, 4.771], "face": "(001)", "cells_in_the_ending": 1, "outer_planes_before_relaxing": "Sn, O₂ at 1.2 Å, Sn at 2.3 Å", "on_the_relaxed_bare_face": "each element's outermost atom lies at a depth of 0.0 Å for Sn and 1.2 Å for O", "hse06_gap_eV": 0.24, "r2scan_rvv10_gap_without_spin_orbit_coupling_eV": -0.01, "spin_orbit_coupling_included": true, "bare_ionisation_energy_eV": 4.37, "bare_electron_affinity_eV": 4.13}, "film": {"formula": "La2TiO5", "space_group": "Pnma", "lattice_lengths_A": [10.996, 3.919, 11.378], "face": "(100)", "cells_in_the_ending": 1, "outer_planes_before_relaxing": "O, O at 0.5 Å, La at 1.1 Å, La at 1.6 Å (the cut goes through a plane of O₂, and leaves it partly filled, with O)", "on_the_relaxed_bare_face": "each element's outermost atom lies at a depth of 0.0 Å for O, 0.7 Å for La and 1.4 Å for Ti", "note": "The lattice lengths are the unstrained crystal's, and the bare levels the strained film's.", "hse06_gap_eV": 5.09, "r2scan_rvv10_gap_without_spin_orbit_coupling_eV": 3.82, "spin_orbit_coupling_included": true, "bare_ionisation_energy_eV": 6.45, "bare_electron_affinity_eV": 1.35}, "fit": "1 cell of La₂TiO₅(100) on 3 of SnO(001), with [010] along [100], in 43.3 Å² and 124 atoms; the film is strained by +0.1% and −3.1% in the plane and +1.5% along its normal", "values": {"valence_offset_eV": -3.0, "conduction_offset_eV": 1.85, "work_of_separation_J_per_m2": 0.59, "shortest_distance_across_A": 2.75, "interface_dipole_eV": -0.93, "alignment": "straddling (type I), with the lower conduction edge in SnO and the higher valence edge in SnO"}, "standard_errors": {}, "definitions": {"valence_offset_eV": "The film's valence edge less the substrate's.", "conduction_offset_eV": "The film's conduction edge less the substrate's.", "work_of_separation_J_per_m2": "The energy to part the interface into two relaxed slabs, with the film still strained.", "shortest_distance_across_A": "The shortest distance between an atom of the substrate and one of the film.", "interface_dipole_eV": "How far joining raises the film's levels against the substrate's, from where a common vacuum level puts them."}, "search": ["the learned potential PET-MAD, with D3's dispersion, relaxed 32 placings, and has a work of separation of 0.62 J/m² for this one", "SnO ends, before relaxing and in one cell of its face, in Sn, O₂ at 1.2 Å, Sn at 2.3 Å", "La₂TiO₅ ends, before relaxing and in one cell of its face, in O, O at 0.5 Å, La at 1.1 Å, La at 1.6 Å (the cut goes through a plane of O₂, and leaves it partly filled, with O)"], "other_endings": [], "bonding": "shortest distance across 2.75 Å (O–Sn, the film's atom first); contacts within 1.17 times their covalent radii and 0.7 Å of both atoms' shortest: La–Sn 9.2 per nm² at 3.42–3.50 Å", "structure": {"cell_A": [[3.797, 0.0, 0.0], [0.0, 11.392, 0.0], [0.0, 0.0, 60.48]], "symbols": "Sn O O Sn Sn O O Sn Sn O O Sn Sn O O Sn Sn O O Sn Sn O O Sn Sn O O Sn Sn O O Sn Sn O O Sn Sn O O Sn Sn O O Sn Sn O O Sn Sn O O Sn Sn O O Sn Sn O O Sn O O La La Ti O O O O O O Ti La La O O O O La La Ti O O O O O O Ti La La O O O O La La Ti O O O O O O Ti La La O O O O La La Ti O O O O O O Ti La La O O", "substrate_atoms": 60, "positions_from_the_learned_potential_A": [[3.79, 1.9, 7.87], [3.79, 0.0, 9.03], [1.89, 1.9, 9.03], [1.89, 0.0, 10.18], [0.0, 1.9, 12.77], [0.0, 0.0, 13.92], [1.9, 1.9, 13.92], [1.9, 0.0, 15.08], [0.0, 1.9, 17.54], [0.0, 0.0, 18.7], [1.9, 1.9, 18.7], [1.9, 0.0, 19.85], [0.0, 1.9, 22.31], [0.0, 0.0, 23.47], [1.9, 1.9, 23.47], [1.9, 0.0, 24.62], [3.8, 1.89, 27.39], [3.79, 0.0, 28.47], [1.89, 1.89, 28.57], [1.89, 11.28, 29.59], [3.79, 5.7, 7.87], [3.79, 3.8, 9.03], [1.89, 5.7, 9.03], [1.89, 3.8, 10.18], [0.0, 5.7, 12.77], [0.0, 3.8, 13.92], [1.9, 5.7, 13.92], [1.9, 3.8, 15.08], [0.0, 5.7, 17.54], [0.0, 3.8, 18.7], [1.9, 5.7, 18.7], [1.9, 3.8, 19.85], [0.0, 5.7, 22.31], [0.0, 3.8, 23.47], [1.9, 5.7, 23.47], [1.9, 3.8, 24.62], [0.01, 5.7, 27.3], [3.8, 3.8, 28.53], [1.9, 5.73, 28.47], [1.9, 3.78, 29.63], [3.79, 9.5, 7.87], [3.79, 7.6, 9.03], [1.89, 9.5, 9.03], [1.89, 7.6, 10.18], [0.0, 9.49, 12.77], [0.0, 7.59, 13.92], [1.9, 9.49, 13.92], [1.9, 7.59, 15.08], [0.0, 9.49, 17.54], [0.0, 7.59, 18.7], [1.9, 9.49, 18.7], [1.9, 7.59, 19.85], [0.0, 9.49, 22.31], [0.0, 7.59, 23.47], [1.9, 9.49, 23.47], [1.9, 7.59, 24.62], [3.79, 9.53, 27.15], [3.78, 7.64, 28.29], [1.89, 9.58, 28.21], [1.95, 7.62, 29.5], [3.77, 4.09, 52.38], [1.91, 8.43, 52.61], [1.91, 2.55, 51.85], [1.91, 6.2, 51.71], [1.91, 9.48, 51.22], [0.01, 2.37, 50.37], [1.91, 0.13, 51.02], [0.01, 9.63, 50.61], [1.91, 4.18, 50.15], [0.01, 5.99, 50.32], [1.91, 7.96, 50.07], [0.01, 4.16, 49.72], [0.01, 0.28, 49.32], [0.01, 7.86, 48.71], [0.01, 4.0, 47.96], [1.91, 0.94, 47.82], [0.01, 9.95, 47.59], [1.91, 7.27, 47.3], [1.91, 3.01, 46.59], [1.91, 10.46, 46.16], [1.91, 6.9, 45.55], [0.01, 2.85, 45.18], [1.91, 5.07, 45.15], [0.01, 6.85, 45.0], [1.91, 1.16, 44.78], [0.01, 10.77, 44.62], [1.91, 8.54, 44.6], [0.01, 1.2, 44.23], [0.01, 4.77, 43.61], [0.01, 8.7, 43.19], [0.01, 1.57, 42.48], [1.91, 4.25, 42.19], [0.01, 6.63, 42.01], [1.91, 9.31, 41.72], [1.91, 2.17, 41.01], [1.91, 6.11, 40.58], [1.91, 9.68, 39.97], [0.01, 2.34, 39.59], [1.91, 0.12, 39.57], [0.01, 9.72, 39.42], [1.91, 4.03, 39.2], [0.01, 5.81, 39.05], [1.91, 8.03, 39.02], [0.01, 3.98, 38.65], [0.01, 0.42, 38.03], [0.01, 7.87, 37.61], [0.01, 3.61, 36.9], [1.91, 0.95, 36.63], [0.01, 9.93, 36.38], [1.92, 7.03, 36.19], [1.91, 3.02, 35.46], [1.9, 10.56, 34.92], [1.92, 6.8, 34.44], [0.01, 2.9, 34.12], [1.91, 5.02, 33.79], [0.02, 6.82, 34.02], [1.9, 1.22, 33.66], [0.01, 10.78, 33.33], [1.91, 8.49, 33.5], [3.79, 1.34, 33.04], [0.01, 4.66, 32.39], [0.01, 8.56, 32.17], [0.0, 2.17, 31.51], [3.61, 6.52, 31.16]], "relaxed_positions_A": [[3.79, 1.9, 7.87], [3.79, 0.0, 9.03], [1.89, 1.9, 9.03], [1.89, 0.0, 10.18], [0.0, 1.9, 12.77], [0.0, 0.0, 13.92], [1.9, 1.9, 13.92], [1.9, 0.0, 15.08], [0.0, 1.9, 17.54], [0.0, 0.0, 18.7], [1.9, 1.9, 18.7], [1.9, 0.0, 19.85], [0.0, 1.9, 22.31], [0.0, 0.0, 23.47], [1.9, 1.9, 23.47], [1.9, 0.0, 24.62], [3.8, 1.91, 27.26], [3.8, 0.03, 28.36], [1.9, 1.93, 28.46], [1.9, 11.34, 29.49], [3.79, 5.7, 7.87], [3.79, 3.8, 9.03], [1.89, 5.7, 9.03], [1.89, 3.8, 10.18], [0.0, 5.7, 12.77], [0.0, 3.8, 13.92], [1.9, 5.7, 13.92], [1.9, 3.8, 15.08], [0.0, 5.7, 17.54], [0.0, 3.8, 18.7], [1.9, 5.7, 18.7], [1.9, 3.8, 19.85], [0.0, 5.7, 22.31], [0.0, 3.8, 23.47], [1.9, 5.7, 23.47], [1.9, 3.8, 24.62], [-0.0, 5.73, 27.19], [3.8, 3.83, 28.4], [1.9, 5.76, 28.35], [1.9, 3.82, 29.51], [3.79, 9.5, 7.87], [3.79, 7.6, 9.03], [1.89, 9.5, 9.03], [1.89, 7.6, 10.18], [0.0, 9.49, 12.77], [0.0, 7.59, 13.92], [1.9, 9.49, 13.92], [1.9, 7.59, 15.08], [0.0, 9.49, 17.54], [0.0, 7.59, 18.7], [1.9, 9.49, 18.7], [1.9, 7.59, 19.85], [0.0, 9.49, 22.31], [0.0, 7.59, 23.47], [1.9, 9.49, 23.47], [1.9, 7.59, 24.62], [3.8, 9.55, 27.07], [3.8, 7.66, 28.23], [1.9, 9.58, 28.15], [1.9, 7.61, 29.41], [3.76, 4.03, 52.31], [1.9, 8.36, 52.55], [1.91, 2.49, 51.79], [1.9, 6.13, 51.64], [1.9, 9.41, 51.16], [0.0, 2.3, 50.31], [1.9, 0.07, 50.96], [0.0, 9.56, 50.55], [1.9, 4.12, 50.08], [0.0, 5.93, 50.26], [1.9, 7.9, 50.0], [-0.0, 4.1, 49.66], [-0.0, 0.22, 49.25], [0.0, 7.8, 48.65], [0.0, 3.94, 47.89], [1.9, 0.88, 47.75], [0.0, 9.88, 47.53], [1.9, 7.21, 47.23], [1.9, 2.95, 46.52], [1.9, 10.4, 46.1], [1.9, 6.84, 45.49], [0.0, 2.79, 45.11], [1.9, 5.01, 45.09], [0.0, 6.79, 44.93], [1.9, 1.1, 44.72], [0.0, 10.7, 44.56], [1.9, 8.48, 44.54], [0.0, 1.14, 44.16], [0.0, 4.71, 43.55], [0.0, 8.64, 43.12], [0.0, 1.51, 42.41], [1.9, 4.18, 42.12], [0.0, 6.57, 41.95], [1.9, 9.24, 41.65], [1.9, 2.11, 40.94], [1.9, 6.05, 40.52], [1.9, 9.62, 39.9], [0.0, 2.27, 39.53], [1.9, 0.05, 39.5], [0.0, 9.66, 39.35], [1.9, 3.96, 39.13], [0.0, 5.75, 38.98], [1.9, 7.97, 38.96], [0.0, 3.92, 38.58], [0.0, 0.35, 37.97], [0.0, 7.81, 37.54], [0.0, 3.55, 36.83], [1.9, 0.87, 36.55], [0.0, 9.87, 36.32], [1.9, 6.99, 36.13], [1.9, 2.95, 35.39], [1.9, 10.48, 34.86], [1.9, 6.72, 34.38], [0.0, 2.83, 34.05], [1.9, 4.93, 33.73], [0.0, 6.73, 33.92], [1.9, 1.16, 33.58], [0.0, 10.71, 33.26], [1.9, 8.41, 33.45], [3.8, 1.27, 32.95], [0.0, 4.6, 32.34], [0.0, 8.47, 32.11], [0.0, 2.13, 31.44], [3.8, 6.45, 31.03]], "largest_force_eV_per_A": 0.071}, "notes_on_the_results": {"warnings": ["r²SCAN all but closes SnO's gap, so its edges are less sure.", "La₂TiO₅'s bare levels, and so the dipole, are those of its partly filled plane, and may be far from a real surface's. So may the line-up, where the crystals hardly bond.", "Alone, the slab of La₂TiO₅ has rearranged, moving an atom of O by 2.1 Å. Its bare levels are that slab's, and the work is measured against it."]}, "run_times": ["structure search with the learned potential PET-MAD and D3 (124 atoms): 247 s on 16 vCPUs (AMD EPYC).", "r²SCAN+rVV10 potentials and edges of a bulk crystal in our DFT code, 2 runs (4 to 32 atoms): 7 to 9 s each on 16 vCPUs (AMD EPYC, Intel Xeon).", "HSE06 band edges of a bulk crystal in our DFT code (4 atoms): 8 s on 16 vCPUs (AMD EPYC).", "HSE06 band edges of a bulk crystal in our DFT code (32 atoms): 17 s on 60 vCPUs (AMD EPYC).", "r²SCAN+rVV10 relaxation of a slab in our DFT code, 3 runs (60 to 124 atoms): 41 to 1,064 s each on 16 vCPUs (AMD EPYC, Intel Xeon).", "r²SCAN+rVV10 single point of a slab in our DFT code, 3 runs (60 to 124 atoms): 61 to 179 s each on 16 vCPUs (Intel Xeon)."]}